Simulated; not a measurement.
{"material": "F-43m ZnS(100) on Cmc2₁ K₂Se₃(010)", "family": "junctions of semiconductors and insulators", "design": {"substrate": "K2Se3", "film": "ZnS", "fit": 1}, "method": "One abrupt interface between two stoichiometric slabs in vacuum, at 0 K, with the film strained to the substrate. Indices are on the axes of each space group's standard setting. Each crystal was relaxed beforehand in r²SCAN+rVV10 in VASP. The learned potential PET-MAD ranked its faces and endings, and with D3 chose the arrangement, and but for magnetic metals and some other magnets set the film's thinning and inner displacements and each slab's far face, which DFT holds as they are. r²SCAN+rVV10 in our DFT code (PAW, 480 eV, dipole correction) relaxed up to 6 Å on each side of the interface, and the same atoms of each slab alone, for up to three pairs of endings. The values are those of the pair with the highest work of separation less the cost of its two cuts, which is the potential's less what the bare slabs gain in DFT. Band edges are those of the unstrained bulk crystals in HSE06, plus any spin–orbit shift from r²SCAN in VASP, lined up by the atoms' potentials in each slab's middle, and followed to the interface along any field there.", "check_against_measurements": {"summary": "The valence offsets were compared with published measurements on 103 pairs, whatever face was measured, and the conduction offsets on 40, many of them derived from measured gaps. They were 0.91 and 0.93 eV off (root mean square). Half of the valence offsets were within 0.38 eV, but 19 missed by over 1 eV, and the worst by 3.9 eV. Sorted afterwards, those with a face that is said to be made neutral by a partly filled plane, or with a warning of a field, did no better than predicting no change, and those with a gap of over 6 eV were about 1.2 eV off. The work and the dipole are unchecked. About a fifth of the library was added after this comparison: most of its magnets, ordered alloys and semimetals, every crystal of over 24 atoms, and those with Pr, Nd or a noble gas.", "properties": {"valence offset": {"bar": "missed, with a mean error in a change of 0.92 eV, against a bar of 0.35 and 1.76 for predicting no change", "least_change_taken_as_resolved": "0.95 eV"}, "conduction offset": {"bar": "missed, with a mean error in a change of 0.70 eV, against a bar of 0.35 and 1.42 for predicting no change", "least_change_taken_as_resolved": "0.95 eV"}}}, "known_limit": "Our DFT code often warns that a k-mesh, which is shifted off Γ, lacks the crystal's symmetry. For 107 bulk crystals with that warning, the HSE06 gaps were within 0.1 eV of VASP's. Its effect on the slabs is untested.", "warnings": ["Nothing tests how far the two crystals would react in time, or whether this interface could be grown. Other faces, endings or oxygen contents can give very different values."], "caution": "Some of these results are doubtful; see the notes after them.", "substrate": {"formula": "K2Se3", "space_group": "Cmc2_1", "lattice_lengths_A": [7.626, 10.361, 7.578], "face": "(010)", "cells_in_the_ending": 1, "outer_planes_before_relaxing": "K₂, Se₂ at 0.8 Å, Se at 1.3 Å, Se at 2.1 Å", "on_the_relaxed_bare_face": "each element's outermost atom lies at a depth of 0.0 Å for K and 0.5 Å for Se", "hse06_gap_eV": 1.48, "r2scan_rvv10_gap_without_spin_orbit_coupling_eV": 0.92, "spin_orbit_coupling_included": true, "bare_ionisation_energy_eV": 3.82, "bare_electron_affinity_eV": 2.34}, "film": {"formula": "ZnS", "space_group": "F-43m", "lattice_lengths_A": [5.37, 5.37, 5.37], "face": "(100)", "cells_in_the_ending": 2, "outer_planes_before_relaxing": "Zn, S₂ at 1.3 Å, Zn₂ at 2.7 Å", "on_the_relaxed_bare_face": "each element's outermost atom lies at a depth of 0.0 Å for Zn and 0.2 Å for S", "note": "The lattice lengths are the unstrained crystal's, and the bare levels the strained film's.", "hse06_gap_eV": 3.4, "r2scan_rvv10_gap_without_spin_orbit_coupling_eV": 2.7, "spin_orbit_coupling_included": true, "bare_ionisation_energy_eV": 6.28, "bare_electron_affinity_eV": 2.88}, "fit": "4 cells of ZnS(100) on 1 of K₂Se₃(010), with [01-1] along [001], in 57.8 Å² and 106 atoms; the film is strained by +0.4% and −0.2% in the plane and −0.1% along its normal", "values": {"valence_offset_eV": -0.33, "conduction_offset_eV": 1.59, "work_of_separation_J_per_m2": 0.77, "shortest_distance_across_A": 2.41, "interface_dipole_eV": 2.13, "alignment": "straddling (type I), with the lower conduction edge in K₂Se₃ and the higher valence edge in K₂Se₃"}, "standard_errors": {}, "definitions": {"valence_offset_eV": "The film's valence edge less the substrate's.", "conduction_offset_eV": "The film's conduction edge less the substrate's.", "work_of_separation_J_per_m2": "The energy to part the interface into two relaxed slabs, with the film still strained.", "shortest_distance_across_A": "The shortest distance between an atom of the substrate and one of the film.", "interface_dipole_eV": "How far joining raises the film's levels against the substrate's, from where a common vacuum level puts them."}, "search": ["the learned potential PET-MAD, with D3's dispersion, relaxed 32 placings of 4 pairs of endings, and has a work of separation of 0.81 J/m² for this one", "K₂Se₃ ends, before relaxing and in one cell of its face, in K₂, Se₂ at 0.8 Å, Se at 1.3 Å, Se at 2.1 Å", "ZnS(100) is made neutral by a partly filled outer plane, and ends, before relaxing and in 2 cells of its face, in Zn, S₂ at 1.3 Å, Zn₂ at 2.7 Å"], "other_endings": ["in the same DFT with K₂Se₃ ending in Se, Se₂ at 0.5 Å, K₂ at 1.2 Å, which ranks 0.13 J/m² behind: valence offset −0.39 eV, conduction offset +1.53 eV, dipole +0.56 eV and work of separation 0.68 J/m², with a bare ionisation energy of 5.33 eV for K₂Se₃ and Zn–Se nearest across (its joined cell's furthest atom, of Se, moved 2.30 Å; less sure, for states deep in a bare slab's gap, a rearranged joined cell and the start of a reaction or of mixing)", "in the same DFT with K₂Se₃ ending in Se, Se₂ at 0.5 Å, K₂ at 1.2 Å and ZnS ending in S, Zn₂ at 1.3 Å, S₂ at 2.7 Å, which ranks 0.53 J/m² behind: valence offset −0.99 eV, conduction offset +0.94 eV, dipole +1.76 eV and work of separation 0.57 J/m², with a bare ionisation energy of 5.33 eV for K₂Se₃, a bare ionisation energy of 8.08 eV for ZnS and Zn–Se nearest across (its joined cell's furthest atom, of Se, moved 1.21 Å; less sure, for states deep in a bare slab's gap and a rearranged joined cell)"], "bonding": "shortest distance across 2.41 Å (Zn–Se, the film's atom first); contacts within 1.17 times their covalent radii and 0.7 Å of both atoms' shortest: Zn–Se 3.5 per nm² at 2.41–2.42 Å, S–K 8.7 per nm² at 3.00–3.55 Å", "structure": {"cell_A": [[7.578, 0.0, 0.0], [0.0, 7.626, 0.0], [0.0, 0.0, 56.0]], "symbols": "K K Se Se Se Se Se Se K K K K Se Se Se Se Se Se K K K K Se Se Se Se Se Se K K K K Se Se Se Se Se Se K K K K Se Se Se Se Se Se K K Zn S S Zn Zn S S Zn Zn S S Zn Zn S S Zn Zn S S Zn Zn S S Zn Zn S S Zn Zn S S Zn Zn S S Zn Zn S S Zn Zn S S Zn Zn S S Zn Zn S S Zn Zn S S Zn", "substrate_atoms": 50, "positions_from_the_learned_potential_A": [[0.16, 3.81, 6.57], [5.3, 7.62, 6.63], [2.67, 5.75, 7.14], [2.68, 1.89, 7.13], [1.3, 0.01, 7.63], [5.04, 3.81, 8.52], [6.44, 5.69, 9.04], [6.45, 1.94, 9.03], [1.74, 3.81, 9.72], [3.77, 0.0, 9.87], [0.02, 7.63, 11.57], [5.47, 3.81, 11.74], [2.66, 1.95, 12.36], [2.66, 5.68, 12.36], [1.25, 3.81, 12.89], [5.04, 0.0, 13.72], [6.44, 1.87, 14.25], [6.44, 5.76, 14.25], [1.68, 7.63, 14.87], [3.81, 3.81, 15.04], [0.02, 3.81, 16.76], [5.47, 0.0, 16.92], [2.66, 5.76, 17.54], [2.66, 1.87, 17.54], [1.25, 0.0, 18.07], [5.04, 3.81, 18.9], [6.44, 5.68, 19.43], [6.44, 1.95, 19.43], [1.68, 3.81, 20.05], [3.81, 0.0, 20.22], [0.02, 7.63, 21.94], [5.47, 3.81, 22.1], [2.66, 1.95, 22.72], [2.66, 5.68, 22.72], [1.25, 3.81, 23.25], [5.04, 0.0, 24.08], [6.44, 1.87, 24.61], [6.44, 5.76, 24.61], [1.68, 7.63, 25.23], [3.81, 3.81, 25.4], [0.06, 3.87, 27.09], [5.41, 0.03, 27.39], [2.73, 5.71, 27.71], [2.53, 1.93, 27.93], [1.37, 7.52, 28.43], [5.11, 3.63, 29.26], [6.53, 5.52, 29.81], [6.04, 1.66, 30.18], [1.7, 1.85, 31.1], [3.06, 5.62, 30.87], [5.95, 7.44, 49.43], [0.48, 7.44, 49.23], [0.05, 3.63, 49.22], [4.05, 5.54, 47.84], [0.26, 5.54, 47.84], [5.95, 5.55, 46.48], [2.16, 5.52, 46.48], [5.95, 7.44, 45.13], [5.95, 3.63, 45.15], [0.27, 7.44, 43.8], [0.27, 3.63, 43.8], [4.06, 5.53, 42.47], [0.27, 5.53, 42.47], [5.95, 5.53, 41.12], [2.16, 5.53, 41.12], [5.95, 7.44, 39.79], [5.95, 3.63, 39.79], [0.27, 7.44, 38.44], [0.27, 3.63, 38.44], [4.05, 5.54, 37.11], [0.29, 5.53, 37.1], [5.96, 5.54, 35.79], [2.18, 5.54, 35.75], [2.17, 3.64, 34.41], [2.15, 7.44, 34.38], [0.24, 7.47, 32.98], [0.24, 3.56, 33.1], [7.26, 5.47, 32.11], [2.16, 3.63, 49.43], [4.27, 3.63, 49.23], [3.84, 7.44, 49.22], [0.26, 1.72, 47.84], [4.05, 1.72, 47.84], [2.16, 1.74, 46.48], [5.95, 1.71, 46.48], [2.16, 3.63, 45.13], [2.16, 7.44, 45.15], [4.06, 3.63, 43.8], [4.06, 7.44, 43.8], [0.27, 1.72, 42.47], [4.06, 1.72, 42.47], [2.16, 1.72, 41.12], [5.95, 1.72, 41.12], [2.16, 3.63, 39.79], [2.16, 7.44, 39.79], [4.06, 3.63, 38.44], [4.06, 7.44, 38.44], [0.27, 1.72, 37.1], [4.04, 1.72, 37.09], [2.15, 1.71, 35.74], [5.95, 1.71, 35.77], [5.98, 7.43, 34.43], [5.93, 3.64, 34.46], [4.07, 3.68, 33.03], [4.09, 7.41, 33.06], [4.82, 1.73, 32.24]], "relaxed_positions_A": [[0.16, 3.81, 6.57], [5.3, 7.62, 6.63], [2.67, 5.75, 7.14], [2.68, 1.89, 7.13], [1.3, 0.01, 7.63], [5.04, 3.81, 8.52], [6.44, 5.69, 9.04], [6.45, 1.94, 9.03], [1.74, 3.81, 9.72], [3.77, 0.0, 9.87], [0.02, 7.63, 11.57], [5.47, 3.81, 11.74], [2.66, 1.95, 12.36], [2.66, 5.68, 12.36], [1.25, 3.81, 12.89], [5.04, 0.0, 13.72], [6.44, 1.87, 14.25], [6.44, 5.76, 14.25], [1.68, 7.63, 14.87], [3.81, 3.81, 15.04], [0.02, 3.81, 16.76], [5.47, 0.0, 16.92], [2.66, 5.76, 17.54], [2.66, 1.87, 17.54], [1.25, 0.0, 18.07], [5.04, 3.81, 18.9], [6.44, 5.68, 19.43], [6.44, 1.95, 19.43], [1.68, 3.81, 20.05], [3.81, 0.0, 20.22], [0.02, 7.63, 21.94], [5.47, 3.81, 22.1], [2.66, 1.95, 22.72], [2.66, 5.68, 22.72], [1.25, 3.81, 23.25], [5.04, 0.0, 24.08], [6.44, 1.87, 24.61], [6.44, 5.76, 24.61], [1.68, 7.63, 25.23], [3.81, 3.81, 25.4], [0.04, 3.87, 27.12], [5.4, 0.04, 27.39], [2.71, 5.71, 27.71], [2.53, 1.91, 27.9], [1.36, 7.52, 28.41], [5.1, 3.64, 29.27], [6.48, 5.54, 29.84], [6.07, 1.68, 30.18], [1.74, 1.85, 31.1], [3.04, 5.64, 30.88], [5.95, 7.44, 49.43], [0.48, 7.45, 49.23], [0.06, 3.63, 49.22], [4.06, 5.54, 47.84], [0.27, 5.54, 47.84], [5.96, 5.55, 46.49], [2.17, 5.52, 46.48], [5.96, 7.44, 45.13], [5.96, 3.63, 45.15], [0.28, 7.44, 43.81], [0.28, 3.63, 43.81], [4.06, 5.54, 42.47], [0.28, 5.54, 42.47], [5.96, 5.54, 41.12], [2.17, 5.54, 41.12], [5.96, 7.44, 39.79], [5.96, 3.63, 39.79], [0.28, 7.44, 38.44], [0.28, 3.63, 38.44], [4.05, 5.54, 37.11], [0.3, 5.53, 37.11], [5.96, 5.54, 35.79], [2.18, 5.55, 35.74], [2.18, 3.64, 34.41], [2.16, 7.44, 34.38], [0.25, 7.47, 32.97], [0.25, 3.55, 33.09], [7.24, 5.47, 32.14], [2.17, 3.63, 49.43], [4.27, 3.63, 49.23], [3.85, 7.44, 49.22], [0.27, 1.73, 47.84], [4.06, 1.73, 47.84], [2.17, 1.74, 46.49], [5.96, 1.71, 46.48], [2.17, 3.63, 45.13], [2.17, 7.44, 45.15], [4.06, 3.63, 43.81], [4.06, 7.44, 43.81], [0.28, 1.72, 42.47], [4.06, 1.72, 42.47], [2.17, 1.72, 41.12], [5.96, 1.72, 41.12], [2.17, 3.63, 39.79], [2.17, 7.44, 39.79], [4.06, 3.63, 38.44], [4.06, 7.44, 38.44], [0.28, 1.72, 37.11], [4.04, 1.72, 37.1], [2.16, 1.72, 35.74], [5.95, 1.71, 35.77], [5.99, 7.43, 34.44], [5.94, 3.64, 34.48], [4.09, 3.69, 33.03], [4.1, 7.41, 33.05], [4.86, 1.73, 32.27]], "largest_force_eV_per_A": 0.033}, "notes_on_the_results": {"warnings": ["ZnS's bare levels, and so the dipole, are those of its partly filled plane, and may be far from a real surface's. So may the line-up, where the crystals hardly bond.", "The joined cell has rearranged, moving an atom of K in K₂Se₃ by 2.1 Å, and another search could end elsewhere."]}, "run_times": ["structure search with the learned potential PET-MAD and D3 (106 atoms): 233 s on 16 vCPUs (AMD EPYC).", "r²SCAN+rVV10 potentials and edges of a bulk crystal in our DFT code, 2 runs (2 to 10 atoms): 4 to 14 s each on 16 vCPUs (AMD EPYC).", "HSE06 band edges of a bulk crystal in our DFT code, 2 runs (2 to 10 atoms): 9 to 18 s each on 16 vCPUs (AMD EPYC, Intel Xeon).", "r²SCAN+rVV10 relaxation of a slab in our DFT code, 7 runs (50 to 106 atoms): 39 to 133 s each on 16 vCPUs (AMD EPYC).", "r²SCAN+rVV10 single point of a slab in our DFT code, 7 runs (50 to 106 atoms): 39 to 259 s each on 16 vCPUs (AMD EPYC, Intel Xeon)."]}